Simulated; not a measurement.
{"material": "P4₂/nmc ZrO₂(100) on Cmcm YBO₃(100)", "family": "junctions of semiconductors and insulators", "design": {"substrate": "YBO3", "film": "ZrO2 P4_2/nmc", "fit": 1}, "method": "One abrupt interface between two stoichiometric slabs in vacuum, at 0 K, with the film strained to the substrate. Indices are on the axes of each space group's standard setting. Each crystal was relaxed beforehand in r²SCAN+rVV10 in VASP. The learned potential PET-MAD ranked its faces and endings, and with D3 chose the arrangement, and but for magnetic metals and some other magnets set the film's thinning and inner displacements and each slab's far face, which DFT holds as they are. r²SCAN+rVV10 in our DFT code (PAW, 480 eV, dipole correction) relaxed up to 6 Å on each side of the interface, and the same atoms of each slab alone, for up to three pairs of endings. The values are those of the pair with the highest work of separation less the cost of its two cuts, which is the potential's less what the bare slabs gain in DFT. Band edges are those of the unstrained bulk crystals in HSE06, plus any spin–orbit shift from r²SCAN in VASP, lined up by the atoms' potentials in each slab's middle, and followed to the interface along any field there.", "check_against_measurements": {"summary": "The valence offsets were compared with published measurements on 103 pairs, whatever face was measured, and the conduction offsets on 40, many of them derived from measured gaps. They were 0.91 and 0.93 eV off (root mean square). Half of the valence offsets were within 0.38 eV, but 19 missed by over 1 eV, and the worst by 3.9 eV. Sorted afterwards, those with a face that is said to be made neutral by a partly filled plane, or with a warning of a field, did no better than predicting no change, and those with a gap of over 6 eV were about 1.2 eV off. The work and the dipole are unchecked. About a fifth of the library was added after this comparison: most of its magnets, ordered alloys and semimetals, every crystal of over 24 atoms, and those with Pr, Nd or a noble gas.", "properties": {"valence offset": {"bar": "missed, with a mean error in a change of 0.92 eV, against a bar of 0.35 and 1.76 for predicting no change", "least_change_taken_as_resolved": "0.95 eV"}, "conduction offset": {"bar": "missed, with a mean error in a change of 0.70 eV, against a bar of 0.35 and 1.42 for predicting no change", "least_change_taken_as_resolved": "0.95 eV"}}}, "known_limit": "Our DFT code often warns that a k-mesh, which is shifted off Γ, lacks the crystal's symmetry. For 107 bulk crystals with that warning, the HSE06 gaps were within 0.1 eV of VASP's. Its effect on the slabs is untested.", "warnings": ["Only those faces of YBO₃ that have small cells were tried, so it may have one of lower energy.", "Nothing tests how far the two crystals would react in time, or whether this interface could be grown. Other faces, endings or oxygen contents can give very different values."], "substrate": {"formula": "YBO3", "space_group": "Cmcm", "lattice_lengths_A": [11.308, 6.519, 8.816], "face": "(100)", "cells_in_the_ending": 1, "outer_planes_before_relaxing": "Y₂O₄, B₂O₂ at 0.7 Å, Y₂B₂O₆ at 2.0 Å", "on_the_relaxed_bare_face": "each element's outermost atom lies at a depth of 0.0 Å for O, 0.3 Å for Y and 0.6 Å for B", "hse06_gap_eV": 7.12, "r2scan_rvv10_gap_without_spin_orbit_coupling_eV": 5.88, "spin_orbit_coupling_included": true, "bare_ionisation_energy_eV": 7.07, "bare_electron_affinity_eV": -0.05}, "film": {"formula": "ZrO2", "space_group": "P4_2/nmc", "lattice_lengths_A": [3.596, 3.596, 5.201], "face": "(100)", "cells_in_the_ending": 1, "outer_planes_before_relaxing": "ZrO₂, ZrO₂ at 1.8 Å", "on_the_relaxed_bare_face": "each element's outermost atom lies at a depth of 0.0 Å for O and 0.3 Å for Zr", "note": "The lattice lengths are the unstrained crystal's, and the bare levels the strained film's.", "hse06_gap_eV": 5.69, "r2scan_rvv10_gap_without_spin_orbit_coupling_eV": 4.58, "spin_orbit_coupling_included": true, "bare_ionisation_energy_eV": 7.04, "bare_electron_affinity_eV": 1.34}, "fit": "3 cells of ZrO₂(100) on 1 of YBO₃(100), with [011] along [010], in 57.5 Å² and 219 atoms; the film is strained by +3.4% and −0.9% in the plane and −0.7% along its normal", "values": {"valence_offset_eV": 0.53, "conduction_offset_eV": -0.89, "work_of_separation_J_per_m2": 1.72, "shortest_distance_across_A": 2.21, "interface_dipole_eV": 0.5, "alignment": "straddling (type I), with the lower conduction edge in ZrO₂ and the higher valence edge in ZrO₂"}, "standard_errors": {}, "definitions": {"valence_offset_eV": "The film's valence edge less the substrate's.", "conduction_offset_eV": "The film's conduction edge less the substrate's.", "work_of_separation_J_per_m2": "The energy to part the interface into two relaxed slabs, with the film still strained.", "shortest_distance_across_A": "The shortest distance between an atom of the substrate and one of the film.", "interface_dipole_eV": "How far joining raises the film's levels against the substrate's, from where a common vacuum level puts them."}, "search": ["the learned potential PET-MAD, with D3's dispersion, relaxed 32 placings, and has a work of separation of 1.78 J/m² for this one", "YBO₃ ends, before relaxing and in one cell of its face, in Y₂O₄, B₂O₂ at 0.7 Å, Y₂B₂O₆ at 2.0 Å", "ZrO₂ ends, before relaxing and in one cell of its face, in ZrO₂, ZrO₂ at 1.8 Å"], "other_endings": [], "bonding": "shortest distance across 2.21 Å (O–Y, the film's atom first); contacts within 1.17 times their covalent radii and 0.7 Å of both atoms' shortest: O–Y 7.0 per nm² at 2.21–2.51 Å, Zr–O 7.0 per nm² at 2.26–2.60 Å", "structure": {"cell_A": [[6.519, 0.0, 0.0], [0.0, 8.816, 0.0], [0.0, 0.0, 56.0]], "symbols": "O O O O Y Y B B O O Y Y B B O O O O O O O O B B Y Y O O O O O O O O Y Y B B O O Y Y B B O O O O O O O O B B Y Y O O O O O O O O Y Y B B O O Y Y B B O O O O O O O O B B Y Y O O O O O O O O Y Y B B O O Y Y B B O O O O O O O O B B Y Y O O O O Zr O O Zr O O Zr O O Zr O O Zr O O Zr O O Zr O O Zr O O Zr O O Zr O O Zr O O Zr O O Zr O O Zr O O Zr O O Zr O O Zr O O Zr O O Zr O O Zr O O Zr O O Zr O O Zr O O Zr O O Zr O O Zr O O Zr O O Zr O O Zr O O Zr O O Zr O O Zr O O Zr O O", "substrate_atoms": 120, "positions_from_the_learned_potential_A": [[4.48, 5.33, 7.57], [4.48, 7.89, 7.57], [2.04, 3.49, 7.57], [2.04, 0.92, 7.57], [6.52, 0.0, 7.9], [0.0, 4.41, 7.9], [1.79, 2.2, 8.14], [4.73, 6.61, 8.13], [0.22, 2.2, 8.31], [6.3, 6.61, 8.31], [3.26, 0.0, 9.36], [3.26, 4.41, 9.37], [0.53, 6.61, 9.61], [5.99, 2.2, 9.61], [4.06, 6.61, 9.51], [2.46, 2.2, 9.51], [1.22, 7.89, 9.61], [5.3, 0.93, 9.6], [5.3, 3.49, 9.61], [1.22, 5.34, 9.61], [6.16, 6.61, 10.78], [0.36, 2.2, 10.78], [4.64, 6.61, 10.91], [1.88, 2.2, 10.91], [6.52, 8.82, 11.53], [0.0, 4.41, 11.53], [2.23, 3.45, 11.53], [2.22, 0.96, 11.53], [4.29, 5.37, 11.53], [4.29, 7.85, 11.53], [1.03, 5.36, 13.23], [1.03, 7.86, 13.23], [5.49, 3.45, 13.23], [5.49, 0.95, 13.23], [3.26, 0.0, 13.29], [3.26, 4.41, 13.29], [5.13, 2.2, 13.85], [1.39, 6.61, 13.85], [3.63, 2.2, 13.98], [2.89, 6.61, 13.98], [0.0, 0.0, 15.22], [0.0, 4.41, 15.22], [3.76, 6.61, 15.22], [2.76, 2.2, 15.22], [0.77, 6.61, 15.22], [5.75, 2.2, 15.22], [4.47, 7.88, 15.22], [2.05, 0.94, 15.22], [2.05, 3.47, 15.22], [4.47, 5.34, 15.22], [2.89, 6.61, 16.45], [3.63, 2.2, 16.45], [1.39, 6.61, 16.58], [5.13, 2.2, 16.58], [3.26, 0.0, 17.14], [3.26, 4.41, 17.14], [5.49, 3.45, 17.2], [5.49, 0.95, 17.2], [1.03, 5.36, 17.2], [1.03, 7.86, 17.2], [4.29, 5.36, 18.89], [4.29, 7.86, 18.89], [2.23, 3.45, 18.89], [2.23, 0.95, 18.89], [0.0, 0.0, 18.94], [0.0, 4.41, 18.94], [1.87, 2.2, 19.5], [4.65, 6.61, 19.5], [0.37, 2.2, 19.64], [6.15, 6.61, 19.64], [3.26, 0.0, 20.87], [3.26, 4.41, 20.87], [0.5, 6.61, 20.87], [6.02, 2.2, 20.87], [4.03, 6.61, 20.87], [2.49, 2.2, 20.87], [1.21, 7.88, 20.87], [5.31, 0.94, 20.87], [5.31, 3.47, 20.87], [1.21, 5.34, 20.87], [6.15, 6.61, 22.1], [0.37, 2.2, 22.1], [4.65, 6.61, 22.24], [1.87, 2.2, 22.24], [0.0, 0.0, 22.8], [0.0, 4.41, 22.8], [2.23, 3.45, 22.85], [2.23, 0.95, 22.85], [4.29, 5.36, 22.85], [4.29, 7.86, 22.85], [1.02, 5.4, 24.54], [1.02, 7.89, 24.58], [5.5, 3.42, 24.55], [5.5, 0.93, 24.57], [3.26, 0.0, 24.57], [3.26, 4.41, 24.59], [5.13, 2.19, 25.18], [1.39, 6.63, 25.17], [3.63, 2.19, 25.3], [2.89, 6.63, 25.29], [0.01, 0.0, 26.6], [0.0, 4.41, 26.52], [3.77, 6.57, 26.49], [2.75, 2.25, 26.5], [0.78, 6.65, 26.56], [5.73, 2.16, 26.56], [4.48, 7.87, 26.52], [2.06, 0.94, 26.54], [2.03, 3.48, 26.45], [4.47, 5.33, 26.46], [2.95, 6.55, 27.74], [3.56, 2.3, 27.76], [1.41, 6.52, 27.91], [5.09, 2.3, 27.9], [3.28, 8.81, 28.26], [3.24, 4.44, 28.5], [5.53, 3.59, 28.4], [5.28, 1.09, 28.65], [1.0, 5.24, 28.44], [1.22, 7.75, 28.64], [1.88, 7.54, 48.11], [2.08, 0.83, 48.43], [4.14, 8.31, 48.4], [0.87, 1.67, 46.86], [0.73, 8.34, 46.62], [2.98, 6.89, 46.57], [2.15, 7.24, 44.66], [2.53, 0.47, 44.65], [4.78, 7.93, 44.82], [1.25, 1.45, 42.99], [0.96, 8.2, 42.99], [3.12, 6.72, 42.99], [2.24, 7.25, 41.21], [2.53, 0.5, 41.21], [4.71, 7.87, 41.21], [1.25, 1.45, 39.42], [0.96, 8.2, 39.42], [3.12, 6.72, 39.42], [2.24, 7.25, 37.64], [2.53, 0.5, 37.64], [4.71, 7.87, 37.64], [1.25, 1.45, 35.85], [0.96, 8.2, 35.85], [3.12, 6.72, 35.85], [2.18, 7.25, 34.16], [2.5, 0.48, 34.17], [4.73, 7.86, 34.1], [1.19, 1.59, 32.14], [0.9, 8.33, 32.23], [3.11, 6.81, 32.39], [1.97, 7.42, 30.74], [2.43, 0.78, 30.32], [4.34, 8.02, 30.42], [4.05, 1.67, 48.11], [4.25, 3.77, 48.43], [6.31, 2.43, 48.4], [3.05, 4.61, 46.86], [2.91, 2.46, 46.62], [5.15, 1.02, 46.57], [4.33, 1.36, 44.66], [4.7, 3.4, 44.65], [0.43, 2.05, 44.82], [3.42, 4.39, 42.99], [3.13, 2.32, 42.99], [5.3, 0.84, 42.99], [4.41, 1.37, 41.21], [4.7, 3.44, 41.21], [0.37, 1.99, 41.21], [3.42, 4.39, 39.42], [3.13, 2.32, 39.42], [5.3, 0.84, 39.42], [4.41, 1.37, 37.64], [4.7, 3.44, 37.64], [0.37, 1.99, 37.64], [3.42, 4.39, 35.85], [3.13, 2.32, 35.85], [5.3, 0.84, 35.85], [4.32, 1.36, 34.15], [4.75, 3.39, 34.21], [0.49, 2.11, 33.99], [3.18, 4.51, 32.13], [3.12, 2.33, 32.35], [5.25, 0.76, 32.38], [4.46, 1.45, 30.74], [4.24, 3.55, 30.45], [6.49, 2.29, 30.7], [6.23, 4.6, 48.11], [6.42, 6.71, 48.43], [1.97, 5.37, 48.4], [5.22, 7.55, 46.86], [5.08, 5.4, 46.62], [0.81, 3.96, 46.57], [6.5, 4.3, 44.66], [0.36, 6.34, 44.65], [2.6, 4.99, 44.82], [5.59, 7.33, 42.99], [5.3, 5.26, 42.99], [0.95, 3.78, 42.99], [0.06, 4.31, 41.21], [0.36, 6.38, 41.21], [2.54, 4.93, 41.21], [5.59, 7.33, 39.42], [5.3, 5.26, 39.42], [0.95, 3.78, 39.42], [0.06, 4.31, 37.64], [0.36, 6.38, 37.64], [2.54, 4.93, 37.64], [5.59, 7.33, 35.85], [5.3, 5.26, 35.85], [0.95, 3.78, 35.85], [0.05, 4.31, 34.07], [0.33, 6.38, 34.05], [2.54, 4.92, 34.08], [5.35, 7.33, 32.12], [5.16, 5.16, 32.23], [1.02, 4.0, 32.13], [6.25, 4.37, 30.49], [0.17, 6.4, 30.77], [2.66, 5.46, 30.39]], "relaxed_positions_A": [[4.48, 5.33, 7.57], [4.48, 7.89, 7.57], [2.04, 3.49, 7.57], [2.04, 0.92, 7.57], [6.52, 0.0, 7.9], [0.0, 4.41, 7.9], [1.79, 2.2, 8.14], [4.73, 6.61, 8.13], [0.22, 2.2, 8.31], [6.3, 6.61, 8.31], [3.26, 0.0, 9.36], [3.26, 4.41, 9.37], [0.53, 6.61, 9.61], [5.99, 2.2, 9.61], [4.06, 6.61, 9.51], [2.46, 2.2, 9.51], [1.22, 7.89, 9.61], [5.3, 0.93, 9.6], [5.3, 3.49, 9.61], [1.22, 5.34, 9.61], [6.16, 6.61, 10.78], [0.36, 2.2, 10.78], [4.64, 6.61, 10.91], [1.88, 2.2, 10.91], [6.52, 8.82, 11.53], [0.0, 4.41, 11.53], [2.23, 3.45, 11.53], [2.22, 0.96, 11.53], [4.29, 5.37, 11.53], [4.29, 7.85, 11.53], [1.03, 5.36, 13.23], [1.03, 7.86, 13.23], [5.49, 3.45, 13.23], [5.49, 0.95, 13.23], [3.26, 0.0, 13.29], [3.26, 4.41, 13.29], [5.13, 2.2, 13.85], [1.39, 6.61, 13.85], [3.63, 2.2, 13.98], [2.89, 6.61, 13.98], [0.0, 0.0, 15.22], [0.0, 4.41, 15.22], [3.76, 6.61, 15.22], [2.76, 2.2, 15.22], [0.77, 6.61, 15.22], [5.75, 2.2, 15.22], [4.47, 7.88, 15.22], [2.05, 0.94, 15.22], [2.05, 3.47, 15.22], [4.47, 5.34, 15.22], [2.89, 6.61, 16.45], [3.63, 2.2, 16.45], [1.39, 6.61, 16.58], [5.13, 2.2, 16.58], [3.26, 0.0, 17.14], [3.26, 4.41, 17.14], [5.49, 3.45, 17.2], [5.49, 0.95, 17.2], [1.03, 5.36, 17.2], [1.03, 7.86, 17.2], [4.29, 5.36, 18.89], [4.29, 7.86, 18.89], [2.23, 3.45, 18.89], [2.23, 0.95, 18.89], [0.0, 0.0, 18.94], [0.0, 4.41, 18.94], [1.87, 2.2, 19.5], [4.65, 6.61, 19.5], [0.37, 2.2, 19.64], [6.15, 6.61, 19.64], [3.26, 0.0, 20.87], [3.26, 4.41, 20.87], [0.5, 6.61, 20.87], [6.02, 2.2, 20.87], [4.03, 6.61, 20.87], [2.49, 2.2, 20.87], [1.21, 7.88, 20.87], [5.31, 0.94, 20.87], [5.31, 3.47, 20.87], [1.21, 5.34, 20.87], [6.15, 6.61, 22.1], [0.37, 2.2, 22.1], [4.65, 6.61, 22.24], [1.87, 2.2, 22.24], [0.0, 0.0, 22.8], [0.0, 4.41, 22.8], [2.23, 3.45, 22.85], [2.23, 0.95, 22.85], [4.29, 5.36, 22.85], [4.29, 7.86, 22.85], [1.02, 5.4, 24.53], [1.03, 7.89, 24.57], [5.49, 3.42, 24.53], [5.49, 0.93, 24.56], [3.26, 0.0, 24.58], [3.26, 4.41, 24.59], [5.13, 2.18, 25.17], [1.39, 6.64, 25.16], [3.63, 2.19, 25.29], [2.89, 6.63, 25.28], [0.01, 0.0, 26.62], [0.0, 4.41, 26.52], [3.77, 6.58, 26.49], [2.75, 2.24, 26.5], [0.78, 6.65, 26.55], [5.73, 2.17, 26.55], [4.49, 7.86, 26.52], [2.06, 0.94, 26.54], [2.03, 3.48, 26.44], [4.47, 5.33, 26.46], [2.94, 6.55, 27.72], [3.57, 2.3, 27.74], [1.41, 6.52, 27.9], [5.09, 2.3, 27.9], [3.28, 8.81, 28.27], [3.23, 4.44, 28.49], [5.54, 3.58, 28.4], [5.29, 1.08, 28.64], [1.01, 5.24, 28.42], [1.21, 7.76, 28.63], [1.89, 7.52, 48.1], [2.08, 0.82, 48.43], [4.15, 8.29, 48.4], [0.88, 1.65, 46.86], [0.74, 8.32, 46.61], [2.98, 6.88, 46.56], [2.16, 7.22, 44.66], [2.54, 0.45, 44.65], [4.78, 7.91, 44.82], [1.25, 1.43, 42.99], [0.96, 8.18, 42.99], [3.13, 6.7, 42.99], [2.24, 7.23, 41.2], [2.53, 0.48, 41.2], [4.72, 7.85, 41.2], [1.25, 1.43, 39.42], [0.96, 8.18, 39.42], [3.13, 6.7, 39.42], [2.24, 7.23, 37.63], [2.53, 0.48, 37.63], [4.72, 7.85, 37.63], [1.25, 1.43, 35.85], [0.96, 8.18, 35.85], [3.13, 6.7, 35.85], [2.19, 7.24, 34.15], [2.5, 0.47, 34.14], [4.71, 7.83, 34.09], [1.21, 1.57, 32.15], [0.9, 8.31, 32.23], [3.1, 6.8, 32.37], [1.95, 7.41, 30.73], [2.41, 0.77, 30.32], [4.34, 8.03, 30.4], [4.06, 1.65, 48.1], [4.26, 3.75, 48.43], [6.32, 2.41, 48.4], [3.05, 4.59, 46.86], [2.91, 2.44, 46.61], [5.16, 1.0, 46.56], [4.33, 1.34, 44.66], [4.71, 3.39, 44.65], [0.44, 2.03, 44.82], [3.43, 4.37, 42.99], [3.13, 2.3, 42.99], [5.3, 0.82, 42.99], [4.42, 1.35, 41.2], [4.71, 3.42, 41.2], [0.37, 1.97, 41.2], [3.43, 4.37, 39.42], [3.13, 2.3, 39.42], [5.3, 0.82, 39.42], [4.42, 1.35, 37.63], [4.71, 3.42, 37.63], [0.37, 1.97, 37.63], [3.43, 4.37, 35.85], [3.13, 2.3, 35.85], [5.3, 0.82, 35.85], [4.33, 1.36, 34.15], [4.76, 3.38, 34.2], [0.49, 2.09, 33.98], [3.17, 4.5, 32.12], [3.14, 2.31, 32.35], [5.25, 0.73, 32.38], [4.46, 1.44, 30.75], [4.22, 3.54, 30.43], [6.47, 2.27, 30.71], [6.23, 4.59, 48.1], [6.43, 6.69, 48.43], [1.97, 5.35, 48.4], [5.22, 7.53, 46.86], [5.08, 5.38, 46.61], [0.81, 3.94, 46.56], [6.5, 4.28, 44.66], [0.36, 6.32, 44.65], [2.61, 4.97, 44.82], [5.6, 7.31, 42.99], [5.31, 5.24, 42.99], [0.95, 3.76, 42.99], [0.07, 4.29, 41.2], [0.36, 6.36, 41.2], [2.54, 4.91, 41.2], [5.6, 7.31, 39.42], [5.31, 5.24, 39.42], [0.95, 3.76, 39.42], [0.07, 4.29, 37.63], [0.36, 6.36, 37.63], [2.54, 4.91, 37.63], [5.6, 7.31, 35.85], [5.31, 5.24, 35.85], [0.95, 3.76, 35.85], [0.06, 4.3, 34.07], [0.33, 6.37, 34.03], [2.53, 4.91, 34.07], [5.34, 7.32, 32.12], [5.16, 5.13, 32.23], [1.03, 3.99, 32.11], [6.23, 4.35, 30.49], [0.15, 6.38, 30.76], [2.66, 5.46, 30.36]], "largest_force_eV_per_A": 0.032}, "run_times": ["structure search with the learned potential PET-MAD and D3 (219 atoms): 561 s on 16 vCPUs (AMD EPYC).", "r²SCAN+rVV10 potentials and edges of a bulk crystal in our DFT code, 2 runs (6 to 30 atoms): 4 to 10 s each on 16 vCPUs (AMD EPYC, Intel Xeon).", "HSE06 band edges of a bulk crystal in our DFT code (30 atoms): 8 s on 60 vCPUs (AMD EPYC).", "HSE06 band edges of a bulk crystal in our DFT code (6 atoms): 6 s on 16 vCPUs (AMD EPYC).", "r²SCAN+rVV10 relaxation of a slab in our DFT code, 3 runs (99 to 219 atoms): 122 to 1,479 s each on 16 vCPUs (Intel Xeon).", "r²SCAN+rVV10 single point of a slab in our DFT code, 3 runs (99 to 219 atoms): 124 to 339 s each on 16 vCPUs (Intel Xeon)."]}